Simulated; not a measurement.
{"formula": "Ni3Pd3Sn2", "space_group": "Pmmm", "property": "plasma frequency and Fermi velocity", "method": {"name": "r²SCAN", "program": "The DFT code and BoltzTraP2 26.3.1", "known_error": "In our tests on 28 metals, its plasma frequencies missed the measured ones by 13% in the median and were mostly too high, most of all in the magnets Fe and FeSn, at 1.7 and 2.6 times the measured."}, "notes": ["BoltzTraP2 interpolated the bands from 760 irreducible k-points. The sums over the Fermi surface are at 300 K, without spin–orbit coupling. The plasma frequency is Drude's, unscreened. All electrons are taken to have one mean free path λ, which isn't calculated. Correlations that make electrons heavier are left out."], "values": {"plasma_frequency_eV": 1.63, "rms_fermi_velocity_1e5_m_per_s": 1.89, "resistivity_times_mean_free_path_1e-16_ohm_m2": 40.2, "lowest_plasma_frequency_eV": 1.58, "highest_plasma_frequency_eV": 1.73, "resistivity_times_mean_free_path_along_best_axis_1e-16_ohm_m2": 34.3, "resistivity_times_mean_free_path_along_worst_axis_1e-16_ohm_m2": 45.8}, "structure": {"cell": {"a": 3.877, "b": 3.882, "c": 7.628}, "sites": [["Ni", "1a", 0, 0, 0], ["Ni", "1c", 0, 0, 0.5], ["Ni", "1f", 0.5, 0.5, 0], ["Pd", "1h", 0.5, 0.5, 0.5], ["Pd", "2r", 0, 0.5, 0.2392], ["Sn", "2s", 0.5, 0, 0.2425]], "relaxed_in": "r²SCAN", "starting_structure": "a guess, made by putting other elements into another crystal's structure, and relaxing or resizing it with learned potentials"}, "ground_state": {"method": "r²SCAN", "program": "dft", "energy_above_hull_meV_per_atom": 63, "magnetic_order": "none"}, "notes_on_the_results": {"notes": ["The plasma frequency is 1.73 eV along b, 1.59 along c and 1.58 along a, with a root mean square of 1.63. On their own k-mesh, these sums have 0.41 states per eV and atom at the Fermi level.", "The resistivity times λ is 34.3 × 10⁻¹⁶ Ω m² along b, 42.3 along c and 45.8 along a, with a harmonic mean of 40.2."]}, "run_times": {"this_property": ["r²SCAN single point with band energies (8 atoms, 392 k-points, bands at 122 k-points): 22 s on 4 vCPUs (AMD EPYC).", "r²SCAN single point with band energies, 4 runs (8 atoms, 392 k-points): from 9 s (bands at 304 k-points) to 17 s (bands at 760 k-points) on 16 vCPUs (AMD EPYC), summing to 55 s.", "BoltzTraP2, band interpolation and Boltzmann transport, 3 runs (8 atoms, 8 bands): from 4 s (122 irreducible k-points) to 9 s (760 irreducible k-points) on 4 vCPUs (AMD EPYC), summing to 18 s.", "Together these used 17 vCPU-minutes."]}}